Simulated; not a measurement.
{"material": "C2/m CuAl(001) on I-42d AgGaS₂(101)", "family": "metals on semiconductors and insulators", "design": {"substrate": "AgGaS2", "film": "CuAl", "fit": 1}, "method": "One abrupt interface between two stoichiometric slabs in vacuum, at 0 K, with the film strained to the substrate. Indices are on the axes of each space group's standard setting. Each crystal was relaxed beforehand in r²SCAN+rVV10 in VASP. The learned potential PET-MAD ranked its faces and endings, and with D3 chose the arrangement, and but for magnetic metals and some other magnets set the film's thinning and inner displacements and each slab's far face, which DFT holds as they are. r²SCAN+rVV10 in our DFT code (PAW, 480 eV, dipole correction) relaxed up to 6 Å on each side of the interface, and the same atoms of each slab alone, for up to three pairs of endings. The values are those of the pair with the highest work of separation less the cost of its two cuts, which is the potential's less what the bare slabs gain in DFT. Band edges are those of the unstrained bulk crystals in HSE06, plus any spin–orbit shift from r²SCAN in VASP, lined up by the atoms' potentials in each slab's middle, and followed to the interface along any field there.", "check_against_measurements": {"summary": "The barriers were compared with published measurements on 249 pairs, whatever face was measured and with a pair's two barriers related by its measured gap, and were 0.45 eV off for electrons and 0.53 for holes (root mean square), with the largest misses on wide gaps. Their differences between two substrates under one metal beat predicting none, though for electrons only narrowly without the gaps of over 5 eV, but those between two metals on one substrate didn't: they were 0.44 eV off against 0.38, though 70% of those measured at 0.2 eV or more had the right sign. The works were compared with those of 62 pairs, mostly from liquid drops on ceramics or glass and then raised by 28% (the median by which the solid metals' calculated surface energies exceed their liquids' measured surface tensions), and were 0.76 J/m² too high on average, most of all on nitrides, SiC and diamond, and their differences were worse than predicting none (1.04 against 0.54 J/m²). The dipole is unchecked. Where two metals' barriers were calculated to differ by 0.65 eV or more, the measured difference was typically a third of that, so a ranking of metals is the calculation's, and may not hold in real contacts. The 25 electron barriers that were calculated at 0.6 eV or less, with 1.5 eV or more for holes, were 0.5 eV too low on average. About a fifth of the library was added after this comparison: most of its magnets, ordered alloys and semimetals, every crystal of over 24 atoms, and those with Pr, Nd or a noble gas. Eleven electron barriers with those metals, seven of them Cr's, were then 0.77 eV off, or 0.43 without Cr on BN, which was 2.2 eV too low. Three more were stopped unfinished.", "properties": {"electron barrier": {"bar": "missed, with an error in a change of substrate of 0.63 eV, against a bar of 0.40 and 1.31 for predicting no change", "least_change_taken_as_resolved": "0.65 eV"}, "hole barrier": {"bar": "missed, with an error in a change of substrate of 0.80 eV, against a bar of 0.40 and 1.71 for predicting no change", "least_change_taken_as_resolved": "0.8 eV"}}, "failed": {"a barrier's change between two metals on one substrate": "an error of 0.44 eV, against a bar of 0.40 and 0.38 for predicting no change", "work of separation": "an error in a change of 1.04 J/m², against a bar of 0.45 and 0.54 for predicting no change"}}, "known_limit": "Against measurements of liquid metals on crystals with a gap, this method's works of separation did worse than predicting no change. They are those of ideal, clean faces, and can be many times the measured ones, above all on diamond, SiC and nitrides. Our DFT code often warns that a k-mesh, which is shifted off Γ, lacks the crystal's symmetry. For 107 bulk crystals with that warning, the HSE06 gaps were within 0.1 eV of VASP's. Its effect on the slabs is untested.", "warnings": ["Nothing tests how far the two crystals would react in time, or whether this interface could be grown. Other faces, endings or oxygen contents can give very different values."], "caution": "Some of these results are doubtful; see the notes after them.", "substrate": {"formula": "AgGaS2", "space_group": "I-42d", "lattice_lengths_A": [5.735, 5.735, 10.313], "face": "(101)", "cells_in_the_ending": 1, "outer_planes_before_relaxing": "Ag, S at 0.6 Å, Ag at 1.3 Å, S at 2.1 Å", "on_the_relaxed_bare_face": "each element's outermost atom lies at a depth of 0.0 Å for S, 0.4 Å for Ag and 2.0 Å for Ga", "hse06_gap_eV": 2.27, "r2scan_rvv10_gap_without_spin_orbit_coupling_eV": 1.56, "spin_orbit_coupling_included": true, "bare_ionisation_energy_eV": 6.22, "bare_electron_affinity_eV": 3.95}, "film": {"formula": "CuAl", "space_group": "C2/m", "lattice_lengths_A": [11.932, 4.062, 6.834], "face": "(001)", "cells_in_the_ending": 1, "outer_planes_before_relaxing": "Cu₂, Al₂ at 1.4 Å, Al at 1.7 Å, Cu₂ at 3.0 Å", "on_the_relaxed_bare_face": "each element's outermost atom lies at a depth of 0.0 Å for Cu and 1.0 Å for Al", "note": "The lattice lengths are the unstrained crystal's, and the bare levels the strained film's.", "bare_work_function_eV": 4.5}, "fit": "4 cells of CuAl(001) on 3 of AgGaS₂(101), with [110] along [11-1], in 101.5 Å² and 240 atoms; the film is strained by +4.2% and +0.5% in the plane and −1.7% along its normal", "values": {"electron_barrier_eV": 0.8, "hole_barrier_eV": 1.47, "work_of_separation_J_per_m2": 1.53, "shortest_distance_across_A": 2.26, "interface_dipole_eV": -0.25}, "standard_errors": {}, "definitions": {"electron_barrier_eV": "The substrate's conduction edge less the Fermi level.", "hole_barrier_eV": "The Fermi level less the substrate's valence edge.", "work_of_separation_J_per_m2": "The energy to part the interface into two relaxed slabs, with the film still strained.", "shortest_distance_across_A": "The shortest distance between an atom of the substrate and one of the film.", "interface_dipole_eV": "How far joining raises the film's levels against the substrate's, from where a common vacuum level puts them."}, "search": ["the learned potential PET-MAD, with D3's dispersion, relaxed 96 placings of 6 pairs of endings, and has a work of separation of 1.63 J/m² for this one", "AgGaS₂ ends, before relaxing and in one cell of its face, in Ag, S at 0.6 Å, Ag at 1.3 Å, S at 2.1 Å", "CuAl ends, before relaxing and in one cell of its face, in Cu₂, Al₂ at 1.4 Å, Al at 1.7 Å, Cu₂ at 3.0 Å"], "other_endings": ["in the same DFT with CuAl ending in CuAl₂, Cu₂ at 1.3 Å, Al₂ at 2.7 Å, which ranks 0.18 J/m² behind: electron barrier 0.63 eV, hole barrier 1.64 eV, dipole −0.50 eV and work of separation 1.36 J/m², with a bare work function of 4.08 eV for CuAl and Al–S nearest across (its joined cell's furthest atom, of Ag, moved 1.08 Å)", "in the same DFT with CuAl ending in Cu₂, CuAl₂ at 1.3 Å, Cu₂ at 2.7 Å, which ranks 0.26 J/m² behind: electron barrier 0.88 eV, hole barrier 1.39 eV, dipole +0.00 eV and work of separation 1.42 J/m², with a bare work function of 4.83 eV for CuAl and Cu–S nearest across (its joined cell's furthest atom, of Ag, moved 1.25 Å; less sure, for a rearranged joined cell)"], "bonding": "shortest distance across 2.26 Å (Cu–S, the film's atom first); contacts within 1.17 times their covalent radii and 0.7 Å of both atoms' shortest: Cu–S 6.9 per nm² at 2.26–2.50 Å, Cu–Ag 14.8 per nm² at 2.54–3.05 Å, Al–Ag 9.9 per nm² at 2.58–3.04 Å", "structure": {"cell_A": [[-2.867, 5.9, 0.0], [-14.337, -5.9, 0.0], [0.0, 0.0, 53.76]], "symbols": "S Ga S Ga S Ag S Ag S Ga S Ga S Ag S Ag S Ga S Ga S Ag S Ag S Ga S Ga S Ag S Ag S Ga S Ga S Ag S Ag S Ga S Ga S Ag S Ag S Ga S Ga S Ag S Ag S Ga S Ga S Ag S Ag S Ga S Ga S Ag S Ag S Ga S Ga S Ag S Ag S Ga S Ga S Ag S Ag S Ga S Ga S Ag S Ag S Ga S Ga S Ag S Ag S Ga S Ga S Ag S Ag S Ga S Ga S Ag S Ag Al Cu Al Cu Cu Al Al Al Cu Cu Al Cu Al Cu Cu Al Al Al Cu Cu Al Cu Al Cu Cu Al Al Al Cu Cu Al Cu Al Cu Cu Al Al Al Cu Cu Al Cu Al Cu Cu Al Al Al Cu Cu Al Cu Al Cu Cu Al Al Al Cu Cu Al Cu Al Cu Cu Al Al Al Cu Cu Al Cu Al Cu Cu Al Al Al Cu Cu Al Cu Al Cu Cu Al Al Al Cu Cu Al Cu Al Cu Cu Al Al Al Cu Cu Al Cu Al Cu Cu Al Al Al Cu Cu Al Cu Al Cu Cu Al Al Al Cu Cu", "substrate_atoms": 120, "positions_from_the_learned_potential_A": [[-7.09, 3.41, 6.84], [-3.21, -0.84, 7.85], [-9.88, 1.16, 7.64], [-8.6, 2.86, 8.41], [-4.18, 4.71, 8.97], [-5.61, 0.82, 9.67], [-7.41, 2.48, 10.34], [-5.74, 4.29, 10.94], [-10.04, 0.33, 11.79], [-8.6, 2.05, 12.23], [-4.08, 3.87, 12.86], [-5.73, -0.21, 13.48], [-7.17, 1.51, 13.92], [-5.73, 3.44, 14.73], [-4.52, -0.64, 15.36], [-8.6, 1.19, 15.99], [-4.3, 3.12, 16.8], [-5.73, -1.07, 17.24], [-6.95, 0.76, 17.87], [-5.73, 2.58, 18.49], [-4.3, -1.6, 18.93], [-8.6, 0.33, 19.75], [-10.25, 2.15, 20.37], [-5.73, -1.93, 21.0], [-7.17, 0.0, 21.82], [-5.73, 1.72, 22.25], [-6.95, 3.54, 22.88], [-2.87, -0.53, 23.51], [-10.04, 1.18, 23.94], [-8.6, 3.11, 24.76], [-4.52, 4.94, 25.39], [-5.64, 0.75, 26.01], [-7.08, 2.7, 26.79], [-5.74, 4.51, 27.24], [-9.78, 0.27, 28.04], [-8.57, 2.19, 28.41], [-4.26, 4.04, 28.92], [-10.91, -0.44, 30.25], [-7.82, 2.15, 30.61], [-5.87, 3.81, 30.97], [-15.69, -2.49, 6.84], [-14.68, -0.84, 7.85], [-4.15, 1.16, 7.64], [-2.86, 2.86, 8.41], [-12.78, -1.19, 8.97], [-14.21, -5.08, 9.67], [-1.68, 2.48, 10.34], [-14.34, -1.61, 10.94], [-4.3, 0.33, 11.79], [-2.87, 2.05, 12.23], [-12.69, -2.03, 12.86], [-2.87, 5.69, 13.48], [-1.43, 1.51, 13.92], [-14.34, -2.46, 14.73], [-15.99, -0.64, 15.36], [-2.87, 1.19, 15.99], [-12.9, -2.78, 16.8], [-2.87, 4.83, 17.24], [-1.22, 0.76, 17.87], [-14.34, -3.32, 18.49], [-15.77, -1.6, 18.93], [-2.87, 0.33, 19.75], [-4.52, 2.15, 20.37], [-2.87, 3.97, 21.0], [-1.43, 0.0, 21.82], [-14.34, -4.18, 22.25], [-15.55, -2.36, 22.88], [-14.34, -0.53, 23.51], [-4.3, 1.18, 23.94], [-2.87, 3.11, 24.76], [-13.12, -0.96, 25.39], [-14.14, -5.18, 26.14], [-1.38, 2.67, 26.82], [-14.28, -1.51, 27.31], [-4.1, 0.4, 27.98], [-2.84, 2.26, 28.51], [-12.68, -2.07, 28.9], [-5.18, -0.49, 30.08], [-1.95, 1.87, 30.56], [-12.6, -2.32, 31.46], [-9.95, -2.49, 6.84], [-8.94, -0.84, 7.85], [-12.75, -4.74, 7.64], [-11.46, -3.04, 8.41], [-7.05, -1.19, 8.97], [-11.34, 0.82, 9.67], [-10.28, -3.43, 10.34], [-8.61, -1.61, 10.94], [-15.77, 0.33, 11.79], [-11.47, -3.85, 12.23], [-6.95, -2.03, 12.86], [-11.47, -0.21, 13.48], [-12.9, 1.51, 13.92], [-8.6, -2.46, 14.73], [-10.25, -0.64, 15.36], [-11.47, -4.71, 15.99], [-7.17, -2.78, 16.8], [-11.47, -1.07, 17.24], [-12.69, 0.76, 17.87], [-8.6, -3.32, 18.49], [-10.04, -1.6, 18.93], [-14.34, 0.33, 19.75], [-13.12, -3.75, 20.37], [-11.47, -1.93, 21.0], [-12.9, 0.0, 21.82], [-11.47, 1.72, 22.25], [-9.82, -2.36, 22.88], [-8.6, -0.53, 23.51], [-12.9, -4.72, 23.94], [-11.47, -2.79, 24.76], [-7.39, -0.96, 25.39], [-11.32, 0.7, 26.06], [-9.99, -3.27, 26.68], [-8.64, -1.53, 27.15], [-15.51, 0.24, 28.16], [-11.28, -3.83, 28.49], [-7.0, -1.88, 28.66], [-16.94, -0.36, 30.39], [-12.47, 1.83, 30.0], [-8.18, -0.6, 30.53], [-13.53, -1.08, 46.92], [-13.98, -3.56, 46.9], [-2.98, 5.78, 46.73], [-15.57, -1.92, 45.81], [-15.23, 0.69, 45.76], [-13.89, -3.65, 44.46], [-13.92, -0.66, 44.23], [-16.77, -0.7, 43.98], [-12.56, -2.07, 42.81], [-15.15, -2.34, 42.77], [-13.46, -4.08, 41.54], [-16.73, -0.71, 41.5], [-14.27, -0.29, 41.46], [-12.58, -2.04, 40.24], [-15.18, -2.28, 40.17], [-16.7, -0.76, 38.96], [-13.84, -3.68, 38.74], [-13.84, -0.71, 38.53], [-12.49, -5.09, 37.32], [-0.75, 0.57, 37.25], [-16.25, -1.21, 36.05], [-13.8, -0.76, 36.0], [-14.21, -3.29, 35.96], [-12.53, -5.07, 34.77], [-0.75, 0.54, 34.72], [-13.82, -0.84, 33.46], [-16.66, -0.75, 33.15], [-13.87, -3.81, 33.11], [-15.3, -2.26, 31.83], [-15.07, 0.58, 31.89], [-2.06, 1.87, 46.92], [-2.51, -0.61, 46.9], [-5.85, 2.83, 46.73], [-4.1, 1.03, 45.81], [-3.77, 3.64, 45.76], [-2.42, -0.7, 44.46], [-2.45, 2.29, 44.23], [-5.3, 2.25, 43.98], [-1.09, 0.88, 42.81], [-3.68, 0.61, 42.77], [-4.86, 4.77, 41.54], [-5.26, 2.24, 41.5], [-2.8, 2.66, 41.46], [-1.11, 0.91, 40.24], [-3.71, 0.67, 40.17], [-5.23, 2.19, 38.96], [-2.37, -0.73, 38.74], [-2.37, 2.24, 38.53], [-3.89, 3.76, 37.32], [-6.49, 3.52, 37.25], [-4.81, 1.76, 36.03], [-2.33, 2.17, 36.06], [-2.76, -0.32, 35.97], [-3.89, 3.8, 34.78], [-6.5, 3.56, 34.72], [-2.29, 2.1, 33.61], [-5.12, 2.25, 33.22], [-2.25, -0.78, 33.09], [-3.67, 0.77, 31.84], [-3.45, 3.41, 31.85], [-4.93, -1.08, 46.92], [-8.25, 2.34, 46.9], [-8.72, -0.12, 46.73], [-6.97, -1.92, 45.81], [-6.63, 0.69, 45.76], [-8.16, 2.25, 44.46], [-5.32, -0.66, 44.23], [-8.17, -0.7, 43.98], [-6.82, 3.83, 42.81], [-6.54, -2.34, 42.77], [-7.73, 1.82, 41.54], [-8.13, -0.71, 41.5], [-5.66, -0.29, 41.46], [-6.85, 3.86, 40.24], [-6.58, -2.28, 40.17], [-8.1, -0.76, 38.96], [-8.1, 2.22, 38.74], [-5.24, -0.71, 38.53], [-6.76, 0.81, 37.32], [-9.36, 0.57, 37.25], [-7.67, -1.19, 36.0], [-5.21, -0.76, 35.97], [-8.48, 2.6, 36.0], [-6.74, 0.8, 34.63], [-9.37, 0.58, 34.66], [-5.04, -0.77, 33.36], [-8.08, -0.87, 33.14], [-8.11, 2.25, 33.22], [-6.52, -2.2, 31.82], [-6.45, 0.68, 31.99], [-10.66, 1.87, 46.92], [-11.12, -0.61, 46.9], [-11.58, -3.07, 46.73], [-12.7, 1.03, 45.81], [-9.5, -2.26, 45.76], [-11.02, -0.7, 44.46], [-11.06, 2.29, 44.23], [-11.04, -3.65, 43.98], [-9.69, 0.88, 42.81], [-12.28, 0.61, 42.77], [-10.6, -1.13, 41.54], [-11.0, -3.66, 41.5], [-8.53, -3.24, 41.46], [-9.72, 0.91, 40.24], [-12.32, 0.67, 40.17], [-10.97, -3.71, 38.96], [-10.97, -0.73, 38.74], [-10.98, 2.24, 38.53], [-9.62, -2.14, 37.32], [-12.22, -2.38, 37.25], [-10.54, -4.13, 36.04], [-10.94, 2.19, 35.97], [-11.34, -0.33, 35.94], [-9.66, -2.09, 34.69], [-12.27, -2.34, 34.73], [-10.92, 2.13, 33.41], [-10.99, -3.72, 33.27], [-10.9, -0.73, 32.99], [-12.54, 0.72, 31.95], [-9.52, -2.48, 31.72]], "relaxed_positions_A": [[-7.09, 3.41, 6.84], [-3.21, -0.84, 7.85], [-9.88, 1.16, 7.64], [-8.6, 2.86, 8.41], [-4.18, 4.71, 8.97], [-5.61, 0.82, 9.67], [-7.41, 2.48, 10.34], [-5.74, 4.29, 10.94], [-10.04, 0.33, 11.79], [-8.6, 2.05, 12.23], [-4.08, 3.87, 12.86], [-5.73, -0.21, 13.48], [-7.17, 1.51, 13.92], [-5.73, 3.44, 14.73], [-4.52, -0.64, 15.36], [-8.6, 1.19, 15.99], [-4.3, 3.12, 16.8], [-5.73, -1.07, 17.24], [-6.95, 0.76, 17.87], [-5.73, 2.58, 18.49], [-4.3, -1.6, 18.93], [-8.6, 0.33, 19.75], [-10.25, 2.15, 20.37], [-5.73, -1.93, 21.0], [-7.17, 0.0, 21.82], [-5.73, 1.72, 22.25], [-6.95, 3.54, 22.88], [-2.87, -0.53, 23.51], [-10.04, 1.18, 23.94], [-8.6, 3.11, 24.76], [-4.52, 4.94, 25.39], [-5.6, 0.73, 26.06], [-7.09, 2.68, 26.8], [-5.74, 4.48, 27.25], [-9.84, 0.28, 28.02], [-8.64, 2.21, 28.4], [-4.24, 4.01, 28.9], [-10.85, -0.47, 30.28], [-7.94, 2.13, 30.61], [-5.73, 3.34, 30.9], [-15.69, -2.49, 6.84], [-14.68, -0.84, 7.85], [-4.15, 1.16, 7.64], [-2.86, 2.86, 8.41], [-12.78, -1.19, 8.97], [-14.21, -5.08, 9.67], [-1.68, 2.48, 10.34], [-14.34, -1.61, 10.94], [-4.3, 0.33, 11.79], [-2.87, 2.05, 12.23], [-12.69, -2.03, 12.86], [-2.87, 5.69, 13.48], [-1.43, 1.51, 13.92], [-14.34, -2.46, 14.73], [-15.99, -0.64, 15.36], [-2.87, 1.19, 15.99], [-12.9, -2.78, 16.8], [-2.87, 4.83, 17.24], [-1.22, 0.76, 17.87], [-14.34, -3.32, 18.49], [-15.77, -1.6, 18.93], [-2.87, 0.33, 19.75], [-4.52, 2.15, 20.37], [-2.87, 3.97, 21.0], [-1.43, 0.0, 21.82], [-14.34, -4.18, 22.25], [-15.55, -2.36, 22.88], [-14.34, -0.53, 23.51], [-4.3, 1.18, 23.94], [-2.87, 3.11, 24.76], [-13.12, -0.96, 25.39], [-14.11, -5.19, 26.17], [-1.37, 2.66, 26.82], [-14.25, -1.54, 27.33], [-4.09, 0.34, 28.05], [-2.83, 2.22, 28.52], [-12.68, -2.1, 28.92], [-5.02, -0.6, 30.29], [-1.93, 1.9, 30.58], [-12.56, -2.33, 31.49], [-9.95, -2.49, 6.84], [-8.94, -0.84, 7.85], [-12.75, -4.74, 7.64], [-11.46, -3.04, 8.41], [-7.05, -1.19, 8.97], [-11.34, 0.82, 9.67], [-10.28, -3.43, 10.34], [-8.61, -1.61, 10.94], [-15.77, 0.33, 11.79], [-11.47, -3.85, 12.23], [-6.95, -2.03, 12.86], [-11.47, -0.21, 13.48], [-12.9, 1.51, 13.92], [-8.6, -2.46, 14.73], [-10.25, -0.64, 15.36], [-11.47, -4.71, 15.99], [-7.17, -2.78, 16.8], [-11.47, -1.07, 17.24], [-12.69, 0.76, 17.87], [-8.6, -3.32, 18.49], [-10.04, -1.6, 18.93], [-14.34, 0.33, 19.75], [-13.12, -3.75, 20.37], [-11.47, -1.93, 21.0], [-12.9, 0.0, 21.82], [-11.47, 1.72, 22.25], [-9.82, -2.36, 22.88], [-8.6, -0.53, 23.51], [-12.9, -4.72, 23.94], [-11.47, -2.79, 24.76], [-7.39, -0.96, 25.39], [-11.34, 0.73, 26.05], [-9.99, -3.25, 26.69], [-8.66, -1.49, 27.16], [-15.46, 0.22, 28.17], [-11.24, -3.84, 28.53], [-6.95, -1.76, 28.59], [-16.85, -0.4, 30.41], [-12.38, 1.87, 29.99], [-8.09, -0.68, 30.58], [-13.51, -1.08, 47.0], [-13.96, -3.56, 46.99], [-2.96, 5.78, 46.81], [-15.55, -1.92, 45.9], [-15.21, 0.69, 45.84], [-13.87, -3.65, 44.55], [-13.9, -0.65, 44.31], [-16.75, -0.7, 44.07], [-12.53, -2.07, 42.89], [-15.12, -2.33, 42.85], [-13.44, -4.07, 41.62], [-16.71, -0.71, 41.58], [-14.24, -0.29, 41.55], [-12.56, -2.04, 40.32], [-15.16, -2.28, 40.25], [-16.68, -0.76, 39.04], [-13.82, -3.68, 38.83], [-13.82, -0.71, 38.61], [-12.47, -5.09, 37.4], [-0.73, 0.57, 37.33], [-16.23, -1.2, 36.12], [-13.78, -0.76, 36.06], [-14.19, -3.29, 36.03], [-12.5, -5.08, 34.85], [-0.74, 0.53, 34.79], [-13.76, -0.84, 33.49], [-16.65, -0.74, 33.2], [-13.83, -3.81, 33.18], [-15.26, -2.25, 31.91], [-15.04, 0.58, 31.96], [-2.04, 1.87, 47.0], [-2.49, -0.61, 46.99], [-5.83, 2.83, 46.81], [-4.08, 1.03, 45.9], [-3.74, 3.64, 45.84], [-2.4, -0.7, 44.55], [-2.43, 2.3, 44.31], [-5.28, 2.25, 44.07], [-1.06, 0.88, 42.89], [-3.65, 0.62, 42.85], [-4.84, 4.78, 41.62], [-5.24, 2.24, 41.58], [-2.77, 2.66, 41.55], [-1.09, 0.91, 40.32], [-3.69, 0.67, 40.25], [-5.21, 2.19, 39.04], [-2.35, -0.73, 38.83], [-2.35, 2.24, 38.61], [-3.87, 3.76, 37.4], [-6.47, 3.52, 37.33], [-4.79, 1.77, 36.1], [-2.31, 2.17, 36.13], [-2.73, -0.32, 36.04], [-3.86, 3.82, 34.85], [-6.47, 3.57, 34.79], [-2.23, 2.13, 33.67], [-5.08, 2.24, 33.3], [-2.24, -0.83, 33.07], [-3.59, 0.86, 31.92], [-3.4, 3.42, 31.9], [-4.91, -1.08, 47.0], [-8.23, 2.34, 46.99], [-8.69, -0.12, 46.81], [-6.95, -1.92, 45.9], [-6.61, 0.69, 45.84], [-8.13, 2.25, 44.55], [-5.3, -0.65, 44.31], [-8.15, -0.7, 44.07], [-6.8, 3.83, 42.89], [-6.52, -2.33, 42.85], [-7.71, 1.83, 41.62], [-8.11, -0.71, 41.58], [-5.64, -0.29, 41.55], [-6.83, 3.86, 40.32], [-6.56, -2.28, 40.25], [-8.08, -0.76, 39.04], [-8.08, 2.22, 38.83], [-5.22, -0.71, 38.61], [-6.73, 0.81, 37.4], [-9.33, 0.57, 37.33], [-7.66, -1.18, 36.06], [-5.18, -0.76, 36.03], [-8.45, 2.59, 36.09], [-6.69, 0.78, 34.67], [-9.35, 0.56, 34.73], [-5.0, -0.77, 33.33], [-8.04, -0.88, 33.2], [-8.08, 2.25, 33.33], [-6.53, -2.28, 31.91], [-6.45, 0.75, 32.01], [-10.64, 1.87, 47.0], [-11.09, -0.61, 46.99], [-11.56, -3.07, 46.81], [-12.68, 1.03, 45.9], [-9.48, -2.26, 45.84], [-11.0, -0.7, 44.55], [-11.03, 2.3, 44.31], [-11.02, -3.65, 44.07], [-9.67, 0.88, 42.89], [-12.26, 0.62, 42.85], [-10.57, -1.12, 41.62], [-10.97, -3.66, 41.58], [-8.51, -3.24, 41.55], [-9.69, 0.91, 40.32], [-12.29, 0.67, 40.25], [-10.94, -3.71, 39.04], [-10.95, -0.73, 38.83], [-10.95, 2.24, 38.61], [-9.6, -2.14, 37.4], [-12.2, -2.38, 37.33], [-10.52, -4.12, 36.11], [-10.92, 2.19, 36.04], [-11.32, -0.32, 36.02], [-9.64, -2.09, 34.77], [-12.24, -2.34, 34.83], [-10.9, 2.1, 33.46], [-10.98, -3.71, 33.32], [-10.88, -0.74, 33.03], [-12.52, 0.73, 31.94], [-9.5, -2.51, 31.76]], "largest_force_eV_per_A": 0.073}, "notes_on_the_results": {"warnings": ["The joined cell has rearranged, moving an atom of Ag in AgGaS₂ by 1.8 Å, and another search could end elsewhere.", "The crystals have begun to react or mix, and the values include that. These atoms have lost at least half of their shortest bonds to their own crystal, and are bonded to the other: 1 S of AgGaS₂ (from Ag to Cu) and 1 Ag of AgGaS₂ (from S to Al)."]}, "run_times": ["structure search with the learned potential PET-MAD and D3 (240 atoms): 923 s on 16 vCPUs (Intel Xeon).", "r²SCAN+rVV10 potentials and edges of a bulk crystal in our DFT code (8 atoms): 6 s on 16 vCPUs (AMD EPYC).", "HSE06 band edges of a bulk crystal in our DFT code (8 atoms): 11 s on 16 vCPUs (AMD EPYC).", "r²SCAN+rVV10 relaxation of a slab in our DFT code, 7 runs (120 to 240 atoms): 258 to 3,227 s each on 16 vCPUs (Intel Xeon).", "r²SCAN+rVV10 single point of a slab in our DFT code, 3 runs (240 atoms): 473 to 1,066 s each on 60 vCPUs (Intel Xeon).", "r²SCAN+rVV10 single point of a slab in our DFT code, 4 runs (120 atoms): 200 to 269 s each on 16 vCPUs (Intel Xeon)."]}